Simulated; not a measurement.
{"series": "Thermal ALD from Ru(EtCp)2 and HCOOH", "what_changes": "the film or its face", "about": "These values are gathered from the members' own records, and the series may have further members that aren't given here. A pair of members is compared in the methods that have both. The methods disagree on it if two put it in opposite orders, each by more than any stated margin, and it's otherwise too close to tell if one is within that margin. Signs are counted likewise. A percentage is null where the mean size is within the margin. Agreement between methods doesn't show that they're right.", "quantities": [{"quantity": "the lowest temperature at which the film grows, limited or not, in K", "methods_and_checks": ["Our own mean-field simulations of thermal ALD on one face of the film, every 25 °C from 50 to 650 °C, with rate constants from plane-wave DFT: rev-vdW-DF2's structures and vibrations, and each functional's single points. Doses are 10 Pa of the precursor for 2 s and 100 Pa of each co-reactant for 10 s. optB88-vdW is close kin to rev-vdW-DF2, and RPBE has no dispersion, which can give a molecule a false barrier to landing. The model has only the film's own surface and buries free carbon only where a quantity says so, so it can miss the decomposition that ends a real window. It assumes that by-products never return, so that an uphill cycle can run, that a dose of Si or B limits itself, and that just one layer of a compound film can react in a cycle, and mixes freely. It also assumes that H and a co-reactant's own species don't crowd the precursor's, though in DFT's layers they do. Many windows rest on that, so a note gives rev-vdW-DF2's value with shared crowding where it differs. Each cycle has its own list of steps, whose choice can change a carbon-bearing precursor's growth hundreds of times, and decide whether there is any. A full layer can jam, since a step's products need their whole size in it, which can give a false lack of growth. Growth can be very sensitive to those sizes: making one residue 7% smaller cut one cycle's a hundredfold, and giving fragments that differ only in H their own sizes, in place of one, moved some onsets by over 200 K, in several functionals alike. Growth counts as the film's where it's near its composition, the precursor doesn't go on depositing with its residues, and no one foreign solid stays favoured, with over one atom a nm² of its foreign elements on the face, through all the doses (in unlimited growth, the precursor's) of the last cycle, or of most of the last ones where they swing. One usually is after some dose, so a real film may be impure. Growth doesn't count as self-limited where a longer dose of the precursor, or of a co-reactant with Al or Zn, was found to raise the deposit steeply, to several layers. All four functionals put every checked deposition from a halide, a carbonyl or RuO4 too far uphill, by about half of its enthalpy's mean size, so a lack of growth, or etching, may be false even where they agree. This model missed our pass mark against published processes (70% of each outcome right, and temperatures within 50 K, better than guessing their median and 75% in order). So did an earlier version, whose cases guided its changes. It ran at its own doses, on flat faces, and is fitted to no case, but wasn't built blind to any. Growth counted, self-limited or not, at any temperature that the paper tried, unless one foreign solid stayed favoured. The figures are rev-vdW-DF2's. Its new cases are too few for a pass. Of 6 processes that grew the metal, it grew it in 3, but all of those are just old cases with one more dose. In 6 that grew an oxide or a nitride, it grew no metal, but nothing else either. For 7 precursors, its temperatures of decomposition were a mean 219 K from the published ones (42% of the absolute temperature; +162 K with its sign), or 120 K (23%; +40 K) if their carbon can become graphite, against 85 K for guessing their median. Many of the published ones are only upper bounds, and one is disputed. On the old cases, which are no test of the changes, it grew the metal in 19 of the 24 that did (RPBE in 4, and rev-vdW-DF2 in 2 if every adsorbate crowds every other), and wrongly in 3 of the 11 that didn't. It was off by 78 K (16%; +58 K) in 18 lowest reported temperatures of growth, against 47 K for guessing, and by 267 K (50%; +255 K) in 8 of decomposition, or 126 K (24%; +37 K) with graphite, against 86 K. Temperatures outside 50 to 650 °C count as those ends, and without graphite 9 of the 15 precursors didn't decompose below 650 °C. Most of the processes that grew the metal burn the ligands of Ru, Rh or Ir, and none confirms the model's growth from a chloride, or of a silicide or an aluminide. The model also missed our pass mark on published processes for Co, Cu, Ni, Pt, W and four nitrides, with no silicide or aluminide among them. They were listed beforehand, but the model was then changed after runs on closely related cycles, and a few weren't calculated. In rev-vdW-DF2 it grew the metal in 13 of 15 that did (7 if every adsorbate crowds every other, and 4 in RPBE), though two of those were only a Cu precursor's own decomposition. The count stayed at 13 until more of nitrogen's steps were added, which made it 14, but that came after these results had been seen, so the gain is no test. It grew the metal in just 2 of 12 more that had been set aside as poorer tests. It grew a conducting nitride in 2 of 10 that did, and only from 450 °C. Of 28 that gave an oxide, another nitride or nothing, it wrongly grew the conductor in 11 (4 with that crowding), and nothing in 14. With O₂ or O₃ as the only co-reactant, all 12 processes of Co, Cu, Ni and W really gave oxides, but it gave the metal in 7. It was off by a mean 122 K (23% of the absolute temperature; +89 K with its sign) in 11 lowest reported temperatures of growth, most of all on the nitrides, against 79 K for guessing their median. In 11 temperatures of decomposition, many only bounds and none on Cu or Ni, it was off by 264 K (51%; +264 K), or 135 K (26%; +84 K) with graphite, against 66 K. Those figures count as 650 °C the 2 that didn't grow below that, and the 7 that didn't decompose (1 with graphite)."], "members": [{"member": "Ru(0001)", "note": "None up to 923 K in RPBE. With shared crowding, none. The cycles already deposit from 623 K in rev-vdW-DF2 (solid C), 648 K in r²SCAN+rVV10 (solid C) and 623 K in optB88-vdW (solid C), and only the favouring of that solid keeps this from counting. How much of it would form wasn't calculated. At 400 °C rev-vdW-DF2 favours solid C after Ru(EtCp)2, by 0.67 eV an atom. The model keeps such atoms on top, for another dose to remove, so a real film may be less pure, or that solid. The precursor's carbon has no sink in the model's main runs, so any that stays shuts the face, and limits the growth by assumption. A lack of deposition by the precursor alone, or a window's upper end, is therefore no sign that it's stable. In the other limit, if its carbon can also become graphite with no barrier, which may be too easy, the precursor alone first goes on depositing at 250 °C in rev-vdW-DF2. Only bare C atoms and chains become graphite, so any other fragments can jam the face, and delay that by over 100 K.", "rev-vdW-DF2": 673.0, "r²SCAN+rVV10": 698.0, "optB88-vdW": 673.0}, {"member": "Ru(10-11)", "note": "None up to 923 K in RPBE. With shared crowding, none. The cycles already deposit from 573 K in rev-vdW-DF2 (solid C), 623 K in r²SCAN+rVV10 (solid C) and 548 K in optB88-vdW (solid C), and only the favouring of that solid keeps this from counting. How much of it would form wasn't calculated. At 375 °C rev-vdW-DF2 favours solid C after Ru(EtCp)2, by 0.48 eV an atom. The model keeps such atoms on top, for another dose to remove, so a real film may be less pure, or that solid. The precursor's carbon has no sink in the model's main runs, so any that stays shuts the face, and limits the growth by assumption. A lack of deposition by the precursor alone, or a window's upper end, is therefore no sign that it's stable. In the other limit, if its carbon can also become graphite with no barrier, which may be too easy, the precursor alone first goes on depositing at 325 °C in rev-vdW-DF2. Only bare C atoms and chains become graphite, so any other fragments can jam the face, and delay that by over 100 K. At 300 to 325 °C in rev-vdW-DF2; 300 to 325 °C in optB88-vdW the cycles don't settle, but swing, and their mean is given. Such swings need the model's uniform layer, and may not be real.", "rev-vdW-DF2": 598.0, "r²SCAN+rVV10": 698.0, "optB88-vdW": 623.0}, {"member": "Ru(10-15)", "note": "With shared crowding, none. At 400 °C rev-vdW-DF2 favours solid C after Ru(EtCp)2, by 0.18 eV an atom. The model keeps such atoms on top, for another dose to remove, so a real film may be less pure, or that solid. In the model all sites are alike, and each fragment and top has the best place that was found, so on this face every site can act as the step's edge, and the terraces have no paths of their own. As the precursor lands, a ligand already lets go of much of its hold on the metal, so its binding includes that, and its first barriers aren't those of the whole molecule. Whether a search finds such a form is partly chance, and can make similar precursors' binding differ by over 2 eV. The precursor's carbon has no sink in the model's main runs, so any that stays shuts the face, and limits the growth by assumption. A lack of deposition by the precursor alone, or a window's upper end, is therefore no sign that it's stable. In the other limit, if its carbon can also become graphite with no barrier, which may be too easy, the precursor alone first goes on depositing at 300 °C in rev-vdW-DF2. Only bare C atoms and chains become graphite, so any other fragments can jam the face, and delay that by over 100 K. At 400 °C in r²SCAN+rVV10, where no growth is given, Ru starts to deposit within 200 more cycles, though perhaps not as the pure film. A functional was run so long at one temperature at most, so growth may start late at others too. At 375 °C in rev-vdW-DF2 the cycles don't settle, but swing, and their mean is given. Such swings need the model's uniform layer, and may not be real.", "rev-vdW-DF2": 648.0, "r²SCAN+rVV10": 698.0, "optB88-vdW": 673.0, "RPBE": 623.0}], "agreement": {"margin": 25.0, "all methods but RPBE": {"on_each_member's_sign": {"agree": 3, "disagree": 0}, "on_each_pair's_order": {"agree": 0, "disagree": 0, "too_close_to_tell": 3}}, "all methods": {"on_each_member's_sign": {"agree": 3, "disagree": 0}, "on_each_pair's_order": {"agree": 0, "disagree": 0, "too_close_to_tell": 3}}, "r²SCAN+rVV10 against rev-vdW-DF2": {"on_each_member's_sign": {"agree": 3, "disagree": 0}, "on_each_pair's_order": {"agree": 0, "disagree": 0, "too_close_to_tell": 3}, "mean_difference": 58.3, "mean_absolute_difference_as_percent_of_the_mean_size": 9.1, "mean_absolute_difference_in_changes_between_members_as_percent_of_their_mean_size": 100.0}, "optB88-vdW against rev-vdW-DF2": {"on_each_member's_sign": {"agree": 3, "disagree": 0}, "on_each_pair's_order": {"agree": 2, "disagree": 0, "too_close_to_tell": 1}, "mean_difference": 16.7, "mean_absolute_difference_as_percent_of_the_mean_size": 2.6, "mean_absolute_difference_in_changes_between_members_as_percent_of_their_mean_size": 33.3}}}, {"quantity": "the lowest temperature at which one dose of the precursor by itself leaves a C atom a nm² in broken ligands, in K", "methods_and_checks": ["Our own mean-field simulations of thermal ALD on one face of the film, every 25 °C from 50 to 650 °C, with rate constants from plane-wave DFT: rev-vdW-DF2's structures and vibrations, and each functional's single points. Doses are 10 Pa of the precursor for 2 s and 100 Pa of each co-reactant for 10 s. optB88-vdW is close kin to rev-vdW-DF2, and RPBE has no dispersion, which can give a molecule a false barrier to landing. The model has only the film's own surface and buries free carbon only where a quantity says so, so it can miss the decomposition that ends a real window. It assumes that by-products never return, so that an uphill cycle can run, that a dose of Si or B limits itself, and that just one layer of a compound film can react in a cycle, and mixes freely. It also assumes that H and a co-reactant's own species don't crowd the precursor's, though in DFT's layers they do. Many windows rest on that, so a note gives rev-vdW-DF2's value with shared crowding where it differs. Each cycle has its own list of steps, whose choice can change a carbon-bearing precursor's growth hundreds of times, and decide whether there is any. A full layer can jam, since a step's products need their whole size in it, which can give a false lack of growth. Growth can be very sensitive to those sizes: making one residue 7% smaller cut one cycle's a hundredfold, and giving fragments that differ only in H their own sizes, in place of one, moved some onsets by over 200 K, in several functionals alike. Growth counts as the film's where it's near its composition, the precursor doesn't go on depositing with its residues, and no one foreign solid stays favoured, with over one atom a nm² of its foreign elements on the face, through all the doses (in unlimited growth, the precursor's) of the last cycle, or of most of the last ones where they swing. One usually is after some dose, so a real film may be impure. Growth doesn't count as self-limited where a longer dose of the precursor, or of a co-reactant with Al or Zn, was found to raise the deposit steeply, to several layers. All four functionals put every checked deposition from a halide, a carbonyl or RuO4 too far uphill, by about half of its enthalpy's mean size, so a lack of growth, or etching, may be false even where they agree. This model missed our pass mark against published processes (70% of each outcome right, and temperatures within 50 K, better than guessing their median and 75% in order). So did an earlier version, whose cases guided its changes. It ran at its own doses, on flat faces, and is fitted to no case, but wasn't built blind to any. Growth counted, self-limited or not, at any temperature that the paper tried, unless one foreign solid stayed favoured. The figures are rev-vdW-DF2's. Its new cases are too few for a pass. Of 6 processes that grew the metal, it grew it in 3, but all of those are just old cases with one more dose. In 6 that grew an oxide or a nitride, it grew no metal, but nothing else either. For 7 precursors, its temperatures of decomposition were a mean 219 K from the published ones (42% of the absolute temperature; +162 K with its sign), or 120 K (23%; +40 K) if their carbon can become graphite, against 85 K for guessing their median. Many of the published ones are only upper bounds, and one is disputed. On the old cases, which are no test of the changes, it grew the metal in 19 of the 24 that did (RPBE in 4, and rev-vdW-DF2 in 2 if every adsorbate crowds every other), and wrongly in 3 of the 11 that didn't. It was off by 78 K (16%; +58 K) in 18 lowest reported temperatures of growth, against 47 K for guessing, and by 267 K (50%; +255 K) in 8 of decomposition, or 126 K (24%; +37 K) with graphite, against 86 K. Temperatures outside 50 to 650 °C count as those ends, and without graphite 9 of the 15 precursors didn't decompose below 650 °C. Most of the processes that grew the metal burn the ligands of Ru, Rh or Ir, and none confirms the model's growth from a chloride, or of a silicide or an aluminide. The model also missed our pass mark on published processes for Co, Cu, Ni, Pt, W and four nitrides, with no silicide or aluminide among them. They were listed beforehand, but the model was then changed after runs on closely related cycles, and a few weren't calculated. In rev-vdW-DF2 it grew the metal in 13 of 15 that did (7 if every adsorbate crowds every other, and 4 in RPBE), though two of those were only a Cu precursor's own decomposition. The count stayed at 13 until more of nitrogen's steps were added, which made it 14, but that came after these results had been seen, so the gain is no test. It grew the metal in just 2 of 12 more that had been set aside as poorer tests. It grew a conducting nitride in 2 of 10 that did, and only from 450 °C. Of 28 that gave an oxide, another nitride or nothing, it wrongly grew the conductor in 11 (4 with that crowding), and nothing in 14. With O₂ or O₃ as the only co-reactant, all 12 processes of Co, Cu, Ni and W really gave oxides, but it gave the metal in 7. It was off by a mean 122 K (23% of the absolute temperature; +89 K with its sign) in 11 lowest reported temperatures of growth, most of all on the nitrides, against 79 K for guessing their median. In 11 temperatures of decomposition, many only bounds and none on Cu or Ni, it was off by 264 K (51%; +264 K), or 135 K (26%; +84 K) with graphite, against 66 K. Those figures count as 650 °C the 2 that didn't grow below that, and the 7 that didn't decompose (1 with graphite)."], "members": [{"member": "Ru(0001)", "note": "None up to 923 K in RPBE. Perhaps lower in rev-vdW-DF2, r²SCAN+rVV10 and optB88-vdW. The precursor's carbon has no sink in the model's main runs, so any that stays shuts the face, and limits the growth by assumption. A lack of deposition by the precursor alone, or a window's upper end, is therefore no sign that it's stable. In the other limit, if its carbon can also become graphite with no barrier, which may be too easy, the precursor alone first goes on depositing at 250 °C in rev-vdW-DF2. Only bare C atoms and chains become graphite, so any other fragments can jam the face, and delay that by over 100 K.", "rev-vdW-DF2": 323.0, "r²SCAN+rVV10": 323.0, "optB88-vdW": 323.0}, {"member": "Ru(10-11)", "note": "None up to 923 K in RPBE. Perhaps lower in rev-vdW-DF2, r²SCAN+rVV10 and optB88-vdW. The precursor's carbon has no sink in the model's main runs, so any that stays shuts the face, and limits the growth by assumption. A lack of deposition by the precursor alone, or a window's upper end, is therefore no sign that it's stable. In the other limit, if its carbon can also become graphite with no barrier, which may be too easy, the precursor alone first goes on depositing at 325 °C in rev-vdW-DF2. Only bare C atoms and chains become graphite, so any other fragments can jam the face, and delay that by over 100 K.", "rev-vdW-DF2": 323.0, "r²SCAN+rVV10": 323.0, "optB88-vdW": 323.0}, {"member": "Ru(10-15)", "note": "Perhaps lower in rev-vdW-DF2, r²SCAN+rVV10 and optB88-vdW. In the model all sites are alike, and each fragment and top has the best place that was found, so on this face every site can act as the step's edge, and the terraces have no paths of their own. As the precursor lands, a ligand already lets go of much of its hold on the metal, so its binding includes that, and its first barriers aren't those of the whole molecule. Whether a search finds such a form is partly chance, and can make similar precursors' binding differ by over 2 eV. The precursor's carbon has no sink in the model's main runs, so any that stays shuts the face, and limits the growth by assumption. A lack of deposition by the precursor alone, or a window's upper end, is therefore no sign that it's stable. In the other limit, if its carbon can also become graphite with no barrier, which may be too easy, the precursor alone first goes on depositing at 300 °C in rev-vdW-DF2. Only bare C atoms and chains become graphite, so any other fragments can jam the face, and delay that by over 100 K.", "rev-vdW-DF2": 323.0, "r²SCAN+rVV10": 323.0, "optB88-vdW": 323.0, "RPBE": 548.0}], "agreement": {"margin": 25.0, "all methods but RPBE": {"on_each_member's_sign": {"agree": 3, "disagree": 0}, "on_each_pair's_order": {"agree": 0, "disagree": 0, "too_close_to_tell": 3}}, "all methods": {"on_each_member's_sign": {"agree": 3, "disagree": 0}, "on_each_pair's_order": {"agree": 0, "disagree": 0, "too_close_to_tell": 3}}, "r²SCAN+rVV10 against rev-vdW-DF2": {"on_each_member's_sign": {"agree": 3, "disagree": 0}, "on_each_pair's_order": {"agree": 0, "disagree": 0, "too_close_to_tell": 3}, "mean_difference": 0.0, "mean_absolute_difference_as_percent_of_the_mean_size": 0.0, "mean_absolute_difference_in_changes_between_members_as_percent_of_their_mean_size": null}, "optB88-vdW against rev-vdW-DF2": {"on_each_member's_sign": {"agree": 3, "disagree": 0}, "on_each_pair's_order": {"agree": 0, "disagree": 0, "too_close_to_tell": 3}, "mean_difference": 0.0, "mean_absolute_difference_as_percent_of_the_mean_size": 0.0, "mean_absolute_difference_in_changes_between_members_as_percent_of_their_mean_size": null}}}, {"quantity": "the lowest temperature at which the precursor by itself goes on depositing if its carbon can also become graphite with no barrier, in K", "methods_and_checks": ["Our own mean-field simulations of thermal ALD on one face of the film, every 25 °C from 50 to 650 °C, with rate constants from plane-wave DFT: rev-vdW-DF2's structures and vibrations, and each functional's single points. Doses are 10 Pa of the precursor for 2 s and 100 Pa of each co-reactant for 10 s. optB88-vdW is close kin to rev-vdW-DF2, and RPBE has no dispersion, which can give a molecule a false barrier to landing. The model has only the film's own surface and buries free carbon only where a quantity says so, so it can miss the decomposition that ends a real window. It assumes that by-products never return, so that an uphill cycle can run, that a dose of Si or B limits itself, and that just one layer of a compound film can react in a cycle, and mixes freely. It also assumes that H and a co-reactant's own species don't crowd the precursor's, though in DFT's layers they do. Many windows rest on that, so a note gives rev-vdW-DF2's value with shared crowding where it differs. Each cycle has its own list of steps, whose choice can change a carbon-bearing precursor's growth hundreds of times, and decide whether there is any. A full layer can jam, since a step's products need their whole size in it, which can give a false lack of growth. Growth can be very sensitive to those sizes: making one residue 7% smaller cut one cycle's a hundredfold, and giving fragments that differ only in H their own sizes, in place of one, moved some onsets by over 200 K, in several functionals alike. Growth counts as the film's where it's near its composition, the precursor doesn't go on depositing with its residues, and no one foreign solid stays favoured, with over one atom a nm² of its foreign elements on the face, through all the doses (in unlimited growth, the precursor's) of the last cycle, or of most of the last ones where they swing. One usually is after some dose, so a real film may be impure. Growth doesn't count as self-limited where a longer dose of the precursor, or of a co-reactant with Al or Zn, was found to raise the deposit steeply, to several layers. All four functionals put every checked deposition from a halide, a carbonyl or RuO4 too far uphill, by about half of its enthalpy's mean size, so a lack of growth, or etching, may be false even where they agree. This model missed our pass mark against published processes (70% of each outcome right, and temperatures within 50 K, better than guessing their median and 75% in order). So did an earlier version, whose cases guided its changes. It ran at its own doses, on flat faces, and is fitted to no case, but wasn't built blind to any. Growth counted, self-limited or not, at any temperature that the paper tried, unless one foreign solid stayed favoured. The figures are rev-vdW-DF2's. Its new cases are too few for a pass. Of 6 processes that grew the metal, it grew it in 3, but all of those are just old cases with one more dose. In 6 that grew an oxide or a nitride, it grew no metal, but nothing else either. For 7 precursors, its temperatures of decomposition were a mean 219 K from the published ones (42% of the absolute temperature; +162 K with its sign), or 120 K (23%; +40 K) if their carbon can become graphite, against 85 K for guessing their median. Many of the published ones are only upper bounds, and one is disputed. On the old cases, which are no test of the changes, it grew the metal in 19 of the 24 that did (RPBE in 4, and rev-vdW-DF2 in 2 if every adsorbate crowds every other), and wrongly in 3 of the 11 that didn't. It was off by 78 K (16%; +58 K) in 18 lowest reported temperatures of growth, against 47 K for guessing, and by 267 K (50%; +255 K) in 8 of decomposition, or 126 K (24%; +37 K) with graphite, against 86 K. Temperatures outside 50 to 650 °C count as those ends, and without graphite 9 of the 15 precursors didn't decompose below 650 °C. Most of the processes that grew the metal burn the ligands of Ru, Rh or Ir, and none confirms the model's growth from a chloride, or of a silicide or an aluminide. The model also missed our pass mark on published processes for Co, Cu, Ni, Pt, W and four nitrides, with no silicide or aluminide among them. They were listed beforehand, but the model was then changed after runs on closely related cycles, and a few weren't calculated. In rev-vdW-DF2 it grew the metal in 13 of 15 that did (7 if every adsorbate crowds every other, and 4 in RPBE), though two of those were only a Cu precursor's own decomposition. The count stayed at 13 until more of nitrogen's steps were added, which made it 14, but that came after these results had been seen, so the gain is no test. It grew the metal in just 2 of 12 more that had been set aside as poorer tests. It grew a conducting nitride in 2 of 10 that did, and only from 450 °C. Of 28 that gave an oxide, another nitride or nothing, it wrongly grew the conductor in 11 (4 with that crowding), and nothing in 14. With O₂ or O₃ as the only co-reactant, all 12 processes of Co, Cu, Ni and W really gave oxides, but it gave the metal in 7. It was off by a mean 122 K (23% of the absolute temperature; +89 K with its sign) in 11 lowest reported temperatures of growth, most of all on the nitrides, against 79 K for guessing their median. In 11 temperatures of decomposition, many only bounds and none on Cu or Ni, it was off by 264 K (51%; +264 K), or 135 K (26%; +84 K) with graphite, against 66 K. Those figures count as 650 °C the 2 that didn't grow below that, and the 7 that didn't decompose (1 with graphite)."], "members": [{"member": "Ru(0001)", "note": "No temperature can be given in RPBE. With shared crowding, 548 K. The precursor's carbon has no sink in the model's main runs, so any that stays shuts the face, and limits the growth by assumption. A lack of deposition by the precursor alone, or a window's upper end, is therefore no sign that it's stable. In the other limit, if its carbon can also become graphite with no barrier, which may be too easy, the precursor alone first goes on depositing at 250 °C in rev-vdW-DF2. Only bare C atoms and chains become graphite, so any other fragments can jam the face, and delay that by over 100 K.", "rev-vdW-DF2": 523.0, "r²SCAN+rVV10": 523.0, "optB88-vdW": 523.0}, {"member": "Ru(10-11)", "note": "No temperature can be given in RPBE. The precursor's carbon has no sink in the model's main runs, so any that stays shuts the face, and limits the growth by assumption. A lack of deposition by the precursor alone, or a window's upper end, is therefore no sign that it's stable. In the other limit, if its carbon can also become graphite with no barrier, which may be too easy, the precursor alone first goes on depositing at 325 °C in rev-vdW-DF2. Only bare C atoms and chains become graphite, so any other fragments can jam the face, and delay that by over 100 K.", "rev-vdW-DF2": 598.0, "r²SCAN+rVV10": 623.0, "optB88-vdW": 573.0}, {"member": "Ru(10-15)", "note": "In the model all sites are alike, and each fragment and top has the best place that was found, so on this face every site can act as the step's edge, and the terraces have no paths of their own. As the precursor lands, a ligand already lets go of much of its hold on the metal, so its binding includes that, and its first barriers aren't those of the whole molecule. Whether a search finds such a form is partly chance, and can make similar precursors' binding differ by over 2 eV. The precursor's carbon has no sink in the model's main runs, so any that stays shuts the face, and limits the growth by assumption. A lack of deposition by the precursor alone, or a window's upper end, is therefore no sign that it's stable. In the other limit, if its carbon can also become graphite with no barrier, which may be too easy, the precursor alone first goes on depositing at 300 °C in rev-vdW-DF2. Only bare C atoms and chains become graphite, so any other fragments can jam the face, and delay that by over 100 K.", "rev-vdW-DF2": 573.0, "r²SCAN+rVV10": 623.0, "optB88-vdW": 573.0, "RPBE": 773.0}], "agreement": {"margin": 25.0, "all methods but RPBE": {"on_each_member's_sign": {"agree": 3, "disagree": 0}, "on_each_pair's_order": {"agree": 2, "disagree": 0, "too_close_to_tell": 1}}, "all methods": {"on_each_member's_sign": {"agree": 3, "disagree": 0}, "on_each_pair's_order": {"agree": 2, "disagree": 0, "too_close_to_tell": 1}}, "r²SCAN+rVV10 against rev-vdW-DF2": {"on_each_member's_sign": {"agree": 3, "disagree": 0}, "on_each_pair's_order": {"agree": 2, "disagree": 0, "too_close_to_tell": 1}, "mean_difference": 25.0, "mean_absolute_difference_as_percent_of_the_mean_size": 4.4, "mean_absolute_difference_in_changes_between_members_as_percent_of_their_mean_size": 66.7}, "optB88-vdW against rev-vdW-DF2": {"on_each_member's_sign": {"agree": 3, "disagree": 0}, "on_each_pair's_order": {"agree": 2, "disagree": 0, "too_close_to_tell": 1}, "mean_difference": -8.33, "mean_absolute_difference_as_percent_of_the_mean_size": 1.5, "mean_absolute_difference_in_changes_between_members_as_percent_of_their_mean_size": 33.3}}}, {"quantity": "the width of the film's window of self-limited growth up to 400 °C, in K (25 for each temperature in it)", "methods_and_checks": ["Our own mean-field simulations of thermal ALD on one face of the film, every 25 °C from 50 to 650 °C, with rate constants from plane-wave DFT: rev-vdW-DF2's structures and vibrations, and each functional's single points. Doses are 10 Pa of the precursor for 2 s and 100 Pa of each co-reactant for 10 s. optB88-vdW is close kin to rev-vdW-DF2, and RPBE has no dispersion, which can give a molecule a false barrier to landing. The model has only the film's own surface and buries free carbon only where a quantity says so, so it can miss the decomposition that ends a real window. It assumes that by-products never return, so that an uphill cycle can run, that a dose of Si or B limits itself, and that just one layer of a compound film can react in a cycle, and mixes freely. It also assumes that H and a co-reactant's own species don't crowd the precursor's, though in DFT's layers they do. Many windows rest on that, so a note gives rev-vdW-DF2's value with shared crowding where it differs. Each cycle has its own list of steps, whose choice can change a carbon-bearing precursor's growth hundreds of times, and decide whether there is any. A full layer can jam, since a step's products need their whole size in it, which can give a false lack of growth. Growth can be very sensitive to those sizes: making one residue 7% smaller cut one cycle's a hundredfold, and giving fragments that differ only in H their own sizes, in place of one, moved some onsets by over 200 K, in several functionals alike. Growth counts as the film's where it's near its composition, the precursor doesn't go on depositing with its residues, and no one foreign solid stays favoured, with over one atom a nm² of its foreign elements on the face, through all the doses (in unlimited growth, the precursor's) of the last cycle, or of most of the last ones where they swing. One usually is after some dose, so a real film may be impure. Growth doesn't count as self-limited where a longer dose of the precursor, or of a co-reactant with Al or Zn, was found to raise the deposit steeply, to several layers. All four functionals put every checked deposition from a halide, a carbonyl or RuO4 too far uphill, by about half of its enthalpy's mean size, so a lack of growth, or etching, may be false even where they agree. This model missed our pass mark against published processes (70% of each outcome right, and temperatures within 50 K, better than guessing their median and 75% in order). So did an earlier version, whose cases guided its changes. It ran at its own doses, on flat faces, and is fitted to no case, but wasn't built blind to any. Growth counted, self-limited or not, at any temperature that the paper tried, unless one foreign solid stayed favoured. The figures are rev-vdW-DF2's. Its new cases are too few for a pass. Of 6 processes that grew the metal, it grew it in 3, but all of those are just old cases with one more dose. In 6 that grew an oxide or a nitride, it grew no metal, but nothing else either. For 7 precursors, its temperatures of decomposition were a mean 219 K from the published ones (42% of the absolute temperature; +162 K with its sign), or 120 K (23%; +40 K) if their carbon can become graphite, against 85 K for guessing their median. Many of the published ones are only upper bounds, and one is disputed. On the old cases, which are no test of the changes, it grew the metal in 19 of the 24 that did (RPBE in 4, and rev-vdW-DF2 in 2 if every adsorbate crowds every other), and wrongly in 3 of the 11 that didn't. It was off by 78 K (16%; +58 K) in 18 lowest reported temperatures of growth, against 47 K for guessing, and by 267 K (50%; +255 K) in 8 of decomposition, or 126 K (24%; +37 K) with graphite, against 86 K. Temperatures outside 50 to 650 °C count as those ends, and without graphite 9 of the 15 precursors didn't decompose below 650 °C. Most of the processes that grew the metal burn the ligands of Ru, Rh or Ir, and none confirms the model's growth from a chloride, or of a silicide or an aluminide. The model also missed our pass mark on published processes for Co, Cu, Ni, Pt, W and four nitrides, with no silicide or aluminide among them. They were listed beforehand, but the model was then changed after runs on closely related cycles, and a few weren't calculated. In rev-vdW-DF2 it grew the metal in 13 of 15 that did (7 if every adsorbate crowds every other, and 4 in RPBE), though two of those were only a Cu precursor's own decomposition. The count stayed at 13 until more of nitrogen's steps were added, which made it 14, but that came after these results had been seen, so the gain is no test. It grew the metal in just 2 of 12 more that had been set aside as poorer tests. It grew a conducting nitride in 2 of 10 that did, and only from 450 °C. Of 28 that gave an oxide, another nitride or nothing, it wrongly grew the conductor in 11 (4 with that crowding), and nothing in 14. With O₂ or O₃ as the only co-reactant, all 12 processes of Co, Cu, Ni and W really gave oxides, but it gave the metal in 7. It was off by a mean 122 K (23% of the absolute temperature; +89 K with its sign) in 11 lowest reported temperatures of growth, most of all on the nitrides, against 79 K for guessing their median. In 11 temperatures of decomposition, many only bounds and none on Cu or Ni, it was off by 264 K (51%; +264 K), or 135 K (26%; +84 K) with graphite, against 66 K. Those figures count as 650 °C the 2 that didn't grow below that, and the 7 that didn't decompose (1 with graphite)."], "members": [{"member": "Ru(0001)", "note": "With shared crowding, 0 K. The precursor's own deposition leaves 0 K of rev-vdW-DF2's window if its carbon can also become graphite with no barrier. At 400 °C rev-vdW-DF2 favours solid C after Ru(EtCp)2, by 0.67 eV an atom. The model keeps such atoms on top, for another dose to remove, so a real film may be less pure, or that solid. The precursor's carbon has no sink in the model's main runs, so any that stays shuts the face, and limits the growth by assumption. A lack of deposition by the precursor alone, or a window's upper end, is therefore no sign that it's stable. In the other limit, if its carbon can also become graphite with no barrier, which may be too easy, the precursor alone first goes on depositing at 250 °C in rev-vdW-DF2. Only bare C atoms and chains become graphite, so any other fragments can jam the face, and delay that by over 100 K.", "rev-vdW-DF2": 25.0, "r²SCAN+rVV10": 0.0, "optB88-vdW": 25.0, "RPBE": 0.0}, {"member": "Ru(10-11)", "note": "With shared crowding, 0 K. The precursor's own deposition leaves 0 K of rev-vdW-DF2's window if its carbon can also become graphite with no barrier. At 375 °C rev-vdW-DF2 favours solid C after Ru(EtCp)2, by 0.48 eV an atom. The model keeps such atoms on top, for another dose to remove, so a real film may be less pure, or that solid. The precursor's carbon has no sink in the model's main runs, so any that stays shuts the face, and limits the growth by assumption. A lack of deposition by the precursor alone, or a window's upper end, is therefore no sign that it's stable. In the other limit, if its carbon can also become graphite with no barrier, which may be too easy, the precursor alone first goes on depositing at 325 °C in rev-vdW-DF2. Only bare C atoms and chains become graphite, so any other fragments can jam the face, and delay that by over 100 K. At 300 to 325 °C in rev-vdW-DF2; 300 to 325 °C in optB88-vdW the cycles don't settle, but swing, and their mean is given. Such swings need the model's uniform layer, and may not be real.", "rev-vdW-DF2": 100.0, "r²SCAN+rVV10": 0.0, "optB88-vdW": 75.0, "RPBE": 0.0}, {"member": "Ru(10-15)", "note": "With shared crowding, 0 K. The precursor's own deposition leaves 0 K of rev-vdW-DF2's window if its carbon can also become graphite with no barrier. At 400 °C rev-vdW-DF2 favours solid C after Ru(EtCp)2, by 0.18 eV an atom. The model keeps such atoms on top, for another dose to remove, so a real film may be less pure, or that solid. In the model all sites are alike, and each fragment and top has the best place that was found, so on this face every site can act as the step's edge, and the terraces have no paths of their own. As the precursor lands, a ligand already lets go of much of its hold on the metal, so its binding includes that, and its first barriers aren't those of the whole molecule. Whether a search finds such a form is partly chance, and can make similar precursors' binding differ by over 2 eV. The precursor's carbon has no sink in the model's main runs, so any that stays shuts the face, and limits the growth by assumption. A lack of deposition by the precursor alone, or a window's upper end, is therefore no sign that it's stable. In the other limit, if its carbon can also become graphite with no barrier, which may be too easy, the precursor alone first goes on depositing at 300 °C in rev-vdW-DF2. Only bare C atoms and chains become graphite, so any other fragments can jam the face, and delay that by over 100 K. At 400 °C in r²SCAN+rVV10, where no growth is given, Ru starts to deposit within 200 more cycles, though perhaps not as the pure film. A functional was run so long at one temperature at most, so growth may start late at others too. At 375 °C in rev-vdW-DF2 the cycles don't settle, but swing, and their mean is given. Such swings need the model's uniform layer, and may not be real.", "rev-vdW-DF2": 50.0, "r²SCAN+rVV10": 0.0, "optB88-vdW": 25.0, "RPBE": 75.0}], "agreement": {"margin": 25.0, "all methods but RPBE": {"on_each_member's_sign": {"agree": 0, "disagree": 0, "too_close_to_tell": 3}, "on_each_pair's_order": {"agree": 0, "disagree": 0, "too_close_to_tell": 3}}, "all methods": {"on_each_member's_sign": {"agree": 0, "disagree": 0, "too_close_to_tell": 3}, "on_each_pair's_order": {"agree": 0, "disagree": 1, "too_close_to_tell": 2}}, "r²SCAN+rVV10 against rev-vdW-DF2": {"on_each_member's_sign": {"agree": 0, "disagree": 0, "too_close_to_tell": 3}, "on_each_pair's_order": {"agree": 0, "disagree": 0, "too_close_to_tell": 3}, "mean_difference": -58.3, "mean_absolute_difference_as_percent_of_the_mean_size": 100.0, "mean_absolute_difference_in_changes_between_members_as_percent_of_their_mean_size": 100.0}, "optB88-vdW against rev-vdW-DF2": {"on_each_member's_sign": {"agree": 1, "disagree": 0, "too_close_to_tell": 2}, "on_each_pair's_order": {"agree": 2, "disagree": 0, "too_close_to_tell": 1}, "mean_difference": -16.7, "mean_absolute_difference_as_percent_of_the_mean_size": 28.6, "mean_absolute_difference_in_changes_between_members_as_percent_of_their_mean_size": 33.3}, "RPBE against rev-vdW-DF2": {"on_each_member's_sign": {"agree": 1, "disagree": 0, "too_close_to_tell": 2}, "on_each_pair's_order": {"agree": 0, "disagree": 1, "too_close_to_tell": 2}, "mean_difference": -33.3, "mean_absolute_difference_as_percent_of_the_mean_size": 85.7, "mean_absolute_difference_in_changes_between_members_as_percent_of_their_mean_size": 166.7}}}]}